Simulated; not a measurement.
{"formula": "Mo6Ni3IrN2", "space_group": "P2_1", "property": "orbital make-up of the electronic states", "method": {"name": "r²SCAN, with Löwdin's projections of the states", "program": "our DFT code", "known_error": "In our tests on 61 crystals, our DFT code and VASP agreed within 0.05 eV on a centre and 1 point on a share nine times in ten, but another choice of orbitals often changes a share by 10 to 60% of itself, and typically moves a centre by 0.1 eV, or by 0.3 for an early metal's d and 0.7 for a metal's p."}, "notes": ["Our DFT code projects the states on free atoms' orbitals, made orthogonal by Löwdin's method, and our own script averages over energy, so counts and shares are approximate.", "A shell's centre is the mean energy of the middle 80% of its filled states, over all its element's atoms, and its marks are the means around their 10% and 90% points. Its count includes its share of the bonds, so a formally empty shell has one too.", "What a shell has below the lowest energy that is counted, as in the 2s bands of N, O and F, is left out, so its count can be short.", "Energies are from the Fermi level, and states are counted down to −12 eV. A shell may have gaps between its marks, so its centre is a mean and needn't be a level. Weight in a distant band can pull a mark far out, and the centre too.", "Densities of states are of both spins, and are converged to about 5%, except beside narrow peaks and in dips. Those at the Fermi level are averaged over about 0.1 eV, so beside a steep edge they take in its tail.", "The rest of the states lies in shells that aren't named, such as most elements' outer s, or in no orbital, as between the atoms. Most metals' empty p shells aren't projected on, so their neighbours' counts and shares take in part of that weight.", "These states are calculated without spin–orbit coupling, which would split Ir 5d."], "values": {"filled_shells": {"Mo 4d": {"electrons_per_atom": 5.0, "centre_eV": -3.06, "lower_mark_eV": -6.5, "upper_mark_eV": -0.6}, "Ni 3d": {"electrons_per_atom": 8.8, "centre_eV": -1.95, "lower_mark_eV": -3.6, "upper_mark_eV": -0.6}, "Ir 5d": {"electrons_per_atom": 7.9, "centre_eV": -3.49, "lower_mark_eV": -5.2, "upper_mark_eV": -0.8}, "N 2p": {"electrons_per_atom": 4.0, "centre_eV": -6.44, "lower_mark_eV": -8.0, "upper_mark_eV": -3.1}}, "states_at_the_fermi_level_per_eV_per_atom": 0.62, "mean_states_per_eV_per_atom_in_ranges_from_the_fermi_level": {"−1.5 to 0 eV": 1.13, "−0.3 to 0 eV": 0.86, "0 to 0.3 eV": 0.45, "0 to 1.5 eV": 0.63}, "shares_at_the_fermi_level_percent": {"Mo 4d": 53, "Ni 3d": 28, "Ir 5d": 10, "N 2p": 3, "the rest": 7}, "states_at_the_fermi_level_per_eV_per_atom_of_its_element": {"Mo 4d": 0.66, "Ni 3d": 0.69, "Ir 5d": 0.75, "N 2p": 0.1}}, "structure": {"cell": {"a": 6.658, "b": 6.661, "c": 6.658, "beta": 89.9}, "sites": [["Mo", "2a", 0.0499, 0, 0.453], ["Mo", "2a", 0.1277, 0.6723, 0.2], ["Mo", "2a", 0.2024, 0.4267, 0.8732], ["Mo", "2a", 0.299, 0.3238, 0.376], ["Mo", "2a", 0.3778, 0.0759, 0.6976], ["Mo", "2a", 0.4469, 0.7492, 0.95], ["Ni", "2a", 0.0683, 0.8108, 0.8064], ["Ni", "2a", 0.3169, 0.6906, 0.5649], ["Ni", "2a", 0.44, 0.9374, 0.3204], ["Ir", "2a", 0.1843, 0.0587, 0.0674], ["N", "2a", 0.1255, 0.25, 0.6254], ["N", "2a", 0.375, 0.5, 0.1239]], "relaxed_in": "r²SCAN", "starting_structure": "a guess, made by putting other elements into another crystal's structure, and relaxing or resizing it with learned potentials"}, "ground_state": {"method": "r²SCAN", "program": "our DFT code", "energy_above_hull_meV_per_atom": 1, "magnetic_order": "none"}, "notes_on_the_results": {"notes": ["Within 1.5 eV of the Fermi level the density of states, per eV and atom and averaged over about 0.1 eV, is highest (1.43) at −0.95 eV. Within 1.5 eV of the Fermi level it is lowest (0.34) at +0.55 eV."]}, "run_times": {"this_property": ["Our DFT code, r²SCAN single point with density of states (24 atoms, 6×6×6 k-mesh, 10×10×10 k-mesh for the density of states): 4.5 min on 16 vCPUs (AMD EPYC)."]}}